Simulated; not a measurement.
{"series": "Pairs of Se on a site of P with a defect on a site of In in zinc-blende InP, at the charge 0", "what_changes": "the partner", "about": "These values are gathered from the members' own records, and the series may have further members that aren't given here. A pair of members is compared in the methods that have both. The methods disagree on it if two put it in opposite orders, each by more than any stated margin, and it's otherwise too close to tell if one is within that margin. Signs are counted likewise. A percentage is null where the mean size is within the margin. Agreement between methods doesn't show that they're right.", "quantities": [{"quantity": "the relaxation volume, in Å³", "methods_and_checks": ["Plane-wave PAW DFT, from supercells' stresses, with each method on its own lattice. Against measurements, and as a share of their mean size, HSE06 missed the volumes of 12 dopants in Si, Ge, GaAs and diamond by 20% on average, the pressure shifts of 16 levels in Si, Ge, GaAs and InP by 19%, and the traceless dipoles of 6 defects in Si and diamond by 26%, with every clear sign right. Most of those levels' shifts are largely the band's own. No other host was checked, and so no oxide or nitride."], "members": [{"member": "Be on a site of In", "HSE06": -17.6, "DD-r²SCAN": -17.0, "r²SCAN": -17.4}, {"member": "Cd on a site of In", "HSE06": 6.8, "DD-r²SCAN": 6.4, "r²SCAN": 6.4}, {"member": "Mg on a site of In", "HSE06": 3.7, "DD-r²SCAN": 3.6, "r²SCAN": 3.5}, {"member": "a vacancy of In", "HSE06": -2.7, "DD-r²SCAN": -4.4, "r²SCAN": -9.2}], "agreement": {"margin": 0.7, "all methods": {"on_each_member's_sign": {"agree": 4, "disagree": 0}, "on_each_pair's_order": {"agree": 6, "disagree": 0}}, "DD-r²SCAN against HSE06": {"on_each_member's_sign": {"agree": 4, "disagree": 0}, "on_each_pair's_order": {"agree": 6, "disagree": 0}, "mean_difference": -0.4, "mean_absolute_difference_as_percent_of_the_mean_size": 9.1, "mean_absolute_difference_in_changes_between_members_as_percent_of_their_mean_size": 9.0}, "r²SCAN against HSE06": {"on_each_member's_sign": {"agree": 4, "disagree": 0}, "on_each_pair's_order": {"agree": 6, "disagree": 0}, "mean_difference": -1.72, "mean_absolute_difference_as_percent_of_the_mean_size": 23.7, "mean_absolute_difference_in_changes_between_members_as_percent_of_their_mean_size": 25.5}}}]}